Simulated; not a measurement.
{"formula": "Pd3Se4", "space_group": "R-3m", "property": "Bader charges", "method": {"name": "r²SCAN+rVV10, with Bader's analysis of the density", "program": "our DFT code", "known_error": "In our tests on over 100 crystals, our DFT code's and VASP's mean charges of an element differed by 0.01 e in the median, and by about 0.3 e at most, in perchlorates, where our DFT code's match a calculation with all the electrons."}, "notes": ["Sites are numbered by element in the order of the structure's list, and are given only where an element's atoms differ by 0.05 e or more.", "A Bader charge is not an oxidation state: in a salt it's usually smaller, and in an alloy it also counts how the atoms share the space.", "Our own script averages the atoms' charges, and gives any maximum of the density on a bond between two like atoms of a non-metal or metalloid to those atoms.", "Electrons between the atoms, as in an electride, count as an atom's unless the density has a maximum there."], "caution": "The crystal's structure or ground state is in some doubt; see the notes after the results.", "structure": {"cell": {"a": 3.749, "c": 33.604}, "sites": [["Pd", "3a", 0, 0, 0], ["Pd", "6c", 0, 0, 0.1437], ["Se", "6c", 0, 0, 0.295], ["Se", "6c", 0, 0, 0.4432]], "relaxed_in": "r²SCAN+rVV10", "starting_structure": "a guess, made by putting other elements into a known structure and scaling its cell"}, "values": {"mean_charges_e": {"Pd": 0.15, "Se": -0.12}, "charges_of_unlike_sites_e": {"Pd1": 0.28, "Pd2": 0.09}, "mean_basin_volumes_Å3": {"Pd": 16.2, "Se": 21.9}}, "ground_state": {"method": "r²SCAN+rVV10", "program": "our DFT code", "energy_above_hull_meV_per_atom": 67, "magnetic_order": "none"}, "notes_on_the_results": {"notes": ["The remaining notes are on the crystal's structure and ground state.", "Another structure of this formula, one built by analogy with a form of Ni₃Se₄, in space group C2/m, lies 36 meV per atom below the crystal."]}, "run_times": {"this_property": ["Our DFT code, r²SCAN+rVV10 single point with Bader charges (7 atoms, 784 k-points): 16 s on 4 vCPUs (AMD EPYC)."]}}